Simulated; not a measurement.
{"material": "Fm-3m LaAs(100) on R-3m Ba₃Nb₂O₈(0001)", "family": "junctions of semiconductors and insulators", "design": {"substrate": "Ba3Nb2O8", "film": "LaAs", "fit": 1}, "method": "Our DFT code. r²SCAN+rVV10 with PAW at 480 eV and a dipole correction, on two stoichiometric slabs that meet at one interface, in vacuum. A metal's slab is about 12 Å thick, and another's about 18 to 22 Å, or less in the densest crystals. The learned potential PET-MAD, with D3, thins the strained film, relaxes each slab's far face, and searches the placings of a few stored endings. It moves a magnetic metal, and some other magnets, only as a whole, and those thin as a usual metal does. For up to three pairs of endings, DFT then relaxes up to 6 Å on each side of the interface, with the rest of the film rigid, and the same atoms of each slab alone. The values are those of the pair with the highest work of separation less the cost of its two cuts, which is the potential's less what the bare slabs gain in DFT. Band edges are the unstrained bulk crystals' in HSE06, plus spin–orbit shifts from r²SCAN in VASP where an element is as heavy as Cu (in a magnet, only with Se, Br, Te or I). They are lined up by the atoms' potentials in each slab's middle, and followed to the interface along any field there. Where a metal's carriers enter r²SCAN's own bands, they are read just behind the relaxed atoms. The crystals were relaxed once beforehand in VASP's r²SCAN+rVV10, and PET-MAD ranked their faces.", "check_against_measurements": {"summary": "The valence offsets were compared with published measurements on 103 pairs, whatever face was measured, and the conduction offsets on 40, many of them derived from measured gaps. They were 0.91 and 0.93 eV off (root mean square). Half of the valence offsets were within 0.38 eV, but 19 missed by over 1 eV, and the worst by 3.9 eV. Sorted afterwards, those with a face that is said to be made neutral by a partly filled plane, or with a warning of a field, did no better than predicting no change, and those with a gap of over 6 eV were about 1.2 eV off. The work and the dipole are unchecked. About a fifth of the library was added after this comparison: most of its magnets, ordered alloys and semimetals, every crystal of over 24 atoms, and those with Pr, Nd or a noble gas.", "properties": {"valence offset": {"bar": "missed, with a mean error in a change of 0.92 eV, against a bar of 0.35 and 1.76 for predicting no change", "least_change_taken_as_resolved": "0.95 eV"}, "conduction offset": {"bar": "missed, with a mean error in a change of 0.70 eV, against a bar of 0.35 and 1.42 for predicting no change", "least_change_taken_as_resolved": "0.95 eV"}}}, "known_limit": "Our DFT code often warns that a k-mesh, which is shifted off Γ, lacks the crystal's symmetry. For 107 bulk crystals with that warning, the HSE06 gaps were within 0.1 eV of VASP's. Its effect on the slabs is untested.", "no_result": "LaAs has no gap in HSE06 with spin–orbit coupling.", "run_times": ["r²SCAN+rVV10 potentials and edges of a bulk crystal in our DFT code, 2 runs (2 to 13 atoms): 5 to 6 s each on 16 vCPUs (AMD EPYC).", "HSE06 band edges of a bulk crystal in our DFT code, 2 runs (2 to 13 atoms): 5 to 11 s each on 16 vCPUs (AMD EPYC).", "structure search with the learned potential PET-MAD and D3 (197 atoms): 700 s on 16 vCPUs (AMD EPYC)."]}